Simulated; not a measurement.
{"what": "One Ar atom of 25 eV hits Si(100)-(2×1), with one H on each dimer atom, after adding 5.1 HF per nm², along the normal, as an ion from a plasma would", "aimed_at": "a point 0.1 Å from the highest Si atom", "series": "Other records change one of the energy, the projectile, the angle, the aim and the surface.", "method": "Born–Oppenheimer dynamics on r²SCAN forces from plane-wave PAW DFT in VASP, at a cutoff of 400 eV, with the PAW files Si_GW, H_GW, F_GW_new and Ar_GW, the Γ point, Gaussian smearing of 0.08 eV and no dipole correction. Our script moved the atoms by velocity Verlet, with a varying time step. The slab was relaxed in r²SCAN, to forces of 0.04 eV/Å, and starts at rest, with no thermal or zero-point motion. The Ar arrives as a neutral atom with 25 eV far from the surface, and stands for an ion that has been neutralised on its way in. The atoms at the slab's back are on weak springs, with friction and a mass of at least 16 daltons, so that they take up the shock as a deep solid would. Atoms over 6.1 Å to the side of the first contact have a weaker friction, which takes up what would have spread sideways, unless the projectile has touched them or they're off their sites. Spin-polarised states are tried as atoms come loose. They're also tried every 70 steps while a bond is broken. From 366 fs on, up to 32 more trials come every four steps while a recoil of B, C, N, O, S, Se, Mo or W that has been torn from its bonds has no moment, or has come back with a high spin (when a lower one is tried), and up to 20 of them every ten steps while a bond is broken and there's no spin. A torn recoil counts as loose. If a trial's state is lower, and the atom or group that gains the moment is loose, that gets the difference back as motion, having been pulled back by too high a state. Otherwise the difference is lost. Whatever comes clear of the slab is taken out of the cell, and its energy is corrected for the rest of its way by calculating it and the slab apart. The run ends 60 fs after the last atom had 1 eV or was on its way out, or at a limit of time or steps. It goes on for up to 510 fs after the hardest collision while a halogen, or a projectile heavier than He, is driven in and most of the energy is potential, since it may then rebound. This one reached its limit at 366 fs, and was continued while something was on its way out, for up to half as long again. If a bond has changed, an atom other than H is over 2 Å from its place, or the slab has gained or lost an atom, it's then relaxed with its back held, which is a sudden quench.", "surface": "The slab was cut from the bulk crystal, with 7 atomic layers and an H-capped back. The lowest 2 layers and their H are held. This is the flat monohydride, whereas a wafer that was last cleaned in HF is rougher and richer in H. The modified layer is the lowest of 10,684 structures that a search on learned potentials tried, of which r²SCAN+rVV10 in our DFT code relaxed and ranked the best. It needn't be the form that a plasma leaves. For this impact it was repeated sideways, to 2 times the area. The cell is Si₁₁₂F₁₂H₆₀, over 236 Å², and 12.1 Å thick. Here only 64 atoms count as its back, and the rest are free. Before the impact, as judged by distance, 12 of the cell's 12 F atoms are already bonded to the host (as 4 SiF₃).", "known_errors": "This is one trajectory, and no yield or mean. The first collision changes smoothly with the aim and the energy, but what leaves and what damage stays can change wholly with a shift of a few tenths of an Å, as a real surface's vibrations would bring. The surface is undamaged, where one under a plasma is soon disordered. The electrons stay in their ground state, so an ion's neutralisation energy and any heating of the electrons are left out. Along the part of its path that lies no more than 1 Å outside the slab, Lindhard and Scharff's formula puts the projectile's loss to them at 0.4 eV (2% of its energy), which is only a rough guide for so slow an atom. The usual cells' sizes and frictions were tested with the learned potential NEP89 and a ZBL repulsion, on 780 impacts of Ar at 25 to 75 eV on 13 surfaces, against cells of about 800 to 1,500 atoms, which for the amorphous ones were wider but no deeper. The projectile's fate was the same in 97%, and the energy that it kept differed by a mean 0.4% of the impact's. Where either cell lost an atom off its top, both lost as many in about 70%. The counts of broken bonds differed by 28% of their mean. This sort of impact hasn't been checked against measurements.", "doubts": ["Some of these results are doubtful; see the notes after them."], "depths": "Depths count down from the host's top, which is the highest atom of its own elements in the slab at rest, outside any loose molecule, and are negative above that. Bonds are judged by distance.", "first_atoms_near_the_line_of_flight_in_r²SCAN": [{"atom": "H", "depth_Å": -1.0, "off_the_line_by_Å": 1.17, "bonded_to": "1 Si", "its_shortest_bond_Å": 1.48, "Bader_charge_e": -0.61}, {"atom": "H", "depth_Å": -0.52, "off_the_line_by_Å": 1.29, "bonded_to": "1 Si", "its_shortest_bond_Å": 1.49, "Bader_charge_e": -0.63}, {"atom": "Si", "depth_Å": 0.0, "off_the_line_by_Å": 0.1, "bonded_to": "1 Si and 3 H", "its_shortest_bond_Å": 1.48, "Bader_charge_e": 2.04}, {"atom": "H", "depth_Å": 0.25, "off_the_line_by_Å": 1.49, "bonded_to": "1 Si", "its_shortest_bond_Å": 1.48, "Bader_charge_e": -0.64}], "outcome_in_r²SCAN": "The Ar is reflected, and keeps 0.35 eV (1.4% of its energy). Nothing else leaves within 406 fs. Once relaxed, atoms of the slab that have moved by over 1 Å: 2 Si, 2 F and 9 H (the deepest began 2.2 Å beneath the host's top), of which 3 took a like atom's place (2 with no change of bonds, as when a group turns). The furthest move is 4.04 Å. Bonds between its remaining atoms that are broken: 5 Si–Si and 2 Si–H. New ones: 4 Si–Si and 2 Si–H (1.49 to 2.34 Å).", "the_trajectory_in_r²SCAN": {"fs": 406, "steps": 444, "the_projectile's_greatest_depth_Å": -0.36, "its_closest_approaches_Å": {"H": 2.05, "Si": 1.55}, "falls_to_a_lower_electronic_state": ["0.02 eV at 130 fs"], "what_came_clear": [{"what": "Ar", "through": "the top", "clear_after_fs": 406, "kinetic_energy_far_away_eV": 0.35, "degrees_from_the_normal": 16, "turned_by_degrees": 164, "cost_of_the_rest_of_its_way_when_taken_out_eV": 0.01}], "greatest_kinetic_energy_of_one_of_the_slab's_atoms_eV": {"Si": {"in_the_trajectory": 13.04, "from_a_head-on_collision_of_two_free_atoms": 24.24}, "H": {"in_the_trajectory": 2.35, "from_a_head-on_collision_of_two_free_atoms": 2.4}, "F": {"in_the_trajectory": 0.46, "from_a_head-on_collision_of_two_free_atoms": 21.84}}, "where_the_energy_is_at_the_end_eV": {"the_motion_of_all_that_left": 0.35, "the_motion_of_all_that_stayed": 7.37, "potential_energy": 10.89, "taken_up_by_friction": 6.62, "lost_in_changes_of_electronic_state": 0.02, "lost_by_the_total's_error": -0.26}, "some_steps": {"columns": ["fs", "the projectile's depth, Å", "its kinetic energy, eV", "its nearest atom, Å", "the slab's kinetic energy, eV", "the potential energy, eV"], "rows": [[1.2, -3.77, 25.0, "H 3.01", 0.0, 0.01], [7.1, -3.13, 24.78, "H 2.45", 0.01, 0.21], [13.1, -2.48, 23.42, "H 2.07", 0.19, 1.39], [19.1, -1.86, 19.4, "Si 1.91", 1.28, 4.31], [25.9, -1.3, 7.34, "Si 1.55", 5.83, 11.88], [27.2, -1.23, 5.06, "Si 1.56", 8.28, 11.67], [60.7, -0.79, 0.39, "H 3.08", 15.89, 8.68], [100.8, -0.61, 0.38, "H 2.82", 6.92, 17.62], [181.4, -0.36, 0.17, "H 2.64", 9.5, 13.93], [262.3, -0.71, 0.19, "H 2.59", 8.49, 13.39], [302.6, -1.1, 0.27, "H 2.72", 9.76, 11.0], [384.0, -2.08, 0.36, "H 3.29", 6.86, 11.8]]}}, "the_hardest_collision": {"about": "The step with the greatest force on the projectile, before anything had left. Its potential energy counts from the slab at rest and the projectile far away, and is a single point in each method on r²SCAN's structures. ", "fs": 25.9, "depth_Å": -1.3, "nearest_atom": "Si", "distance_Å": 1.55, "r²SCAN_force_eV_per_Å": 34.2, "the_projectile's_kinetic_energy_eV": 7.34, "potential_energy_eV": {"r²SCAN": 11.88, "r²SCAN+rVV10": 11.77, "PBEsol": 11.29, "RPBE": 12.32}, "the_methods'_spread": "1.03 eV, which is 4% of the impact's energy"}, "afterwards": {"about": "The slab was relaxed in r²SCAN to forces of 0.04 eV/Å, which can leave a few tenths of an eV of strain. The lasting energy is that of this slab, and of each atom or group that was taken out, relaxed and at rest, over the untouched slab's and the free projectile's. The other methods' are single points on r²SCAN's structures. One k-point couples the damage to its periodic images, so each method's value includes +0.10 eV, by which a shifted 2×2 mesh changes r²SCAN's on the same structures.", "lasting_energy_eV (negative is downhill)": {"r²SCAN": 2.56, "r²SCAN+rVV10": 2.49, "PBEsol": 2.61, "RPBE": 2.96}, "methods_on_its_sign": "they agree", "starting_places_with_no_like_atom_within_1_Å": "2 Si, 2 F and 6 H", "the_furthest_moves_of_over_1_Å": ["H from 1.24 0.38 0.52 to -2.26 1.91 -0.80", "H from -0.76 -0.89 1.00 to 1.93 -2.73 -1.35", "Si from 0.42 -1.16 -1.99 to 2.85 -3.64 -2.08", "Si from -0.09 -0.03 0.00 to -1.97 1.63 -2.23", "H from -0.88 1.20 -0.25 to 0.74 -0.50 -2.61", "H from 1.42 -2.20 -1.59 to 3.64 -4.40 -1.08", "H from 5.76 -4.69 0.54 to 5.93 -7.15 1.04", "H from 3.62 -4.67 -0.57 to 5.45 -4.82 0.56", "H from -1.29 2.88 -2.14 to -0.04 4.10 -2.81", "H from 4.12 -2.61 -2.14 to 5.16 -1.53 -2.64"]}, "starting_structure": {"about": "36 atoms at and beneath the first contact, relaxed in r²SCAN. All places are in Cartesian Å, with x and y from the aim, and z from the host's top. The line of flight crosses x = y = 0 at z = 0.00.", "cell": [[10.872, 10.872, 0.0], [-10.872, 10.872, 0.0], [0.0, 0.0, 26.1]], "r²SCAN_gap_on_these_k-points_eV": 1.63, "atoms": ["H -0.76 -0.89 1.00", "H 4.28 4.27 0.73", "F -2.27 5.17 0.53", "H 1.24 0.38 0.52", "F -0.52 -3.84 0.36", "Si -0.09 -0.03 0.00", "H -0.88 1.20 -0.25", "F -4.52 1.29 -0.46", "Si -1.37 -4.87 -0.49", "H 3.62 -4.67 -0.57", "F -2.90 -0.62 -0.68", "H 3.61 1.04 -1.04", "F -0.33 4.97 -1.10", "F -0.33 -5.91 -1.10", "H -3.52 -2.91 -1.33", "H 1.92 2.72 -1.41", "Si -4.01 0.19 -1.48", "H -4.05 3.43 -1.50", "H 1.42 -2.20 -1.59", "F -5.23 -0.81 -1.70", "F 5.64 -0.81 -1.70", "Si 0.42 -1.16 -1.99", "Si 2.87 1.78 -2.09", "Si -2.57 -3.74 -2.12", "H -1.29 2.88 -2.14", "H 4.12 -2.61 -2.14", "H 1.76 -4.96 -2.17", "Si -1.10 -2.36 -3.35", "Si 1.60 0.30 -3.40", "Si -1.61 2.55 -3.56", "Si 3.80 -2.91 -3.56", "Si -3.33 0.87 -3.59", "Si -2.43 -0.99 -4.75", "Si 0.26 -3.70 -4.75", "Si 0.21 1.63 -4.75", "Si 2.93 -1.07 -4.76"]}, "notes_on_the_results": {"doubts": ["The run reached its limit of steps at 366 fs, and was stopped at 406, so more might yet have happened."]}, "run_times": ["r²SCAN relaxation in VASP (184 atoms): 1,453 s on 32 vCPUs (Intel Xeon).", "single points of a free atom or molecule in VASP, in several spin states (r²SCAN) (1 atoms): 32 s on 16 vCPUs (AMD EPYC).", "a leg of a r²SCAN trajectory in VASP, 7 runs (185 atoms): 6,285 to 7,389 s each on 32 vCPUs (AMD EPYC).", "single points in VASP (r²SCAN, r²SCAN+rVV10, PBEsol, RPBE), 3 runs (184 to 185 atoms): 322 to 693 s each on 32 vCPUs (AMD EPYC, Intel Xeon).", "single points of a free atom or molecule in VASP, in several spin states (r²SCAN, r²SCAN+rVV10, PBEsol, RPBE) (1 atoms): 54 s on 16 vCPUs (AMD EPYC).", "r²SCAN relaxation in VASP, after an impact (184 atoms): 10,025 s on 32 vCPUs (AMD EPYC).", "single point in VASP (r²SCAN), 2 runs (184 atoms): 416 to 1,091 s each on 32 vCPUs (AMD EPYC, Intel Xeon).", "r²SCAN single point in VASP, with Bader's charges by critic2 (184 atoms): 266 s on 32 vCPUs (AMD EPYC)."]}